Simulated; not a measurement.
{"formula": "La5Ir3Al2", "space_group": "I2_13", "property": "magnetic ground state among collinear orders", "method": {"name": "r²SCAN", "program": "dft", "known_error": "On metals with no moment on V to Ni or in an f shell in our tests, it told rightly whether a magnet has a net moment or is an antiferromagnet in 4 of 7, gave moments to 7 of 18 that have no magnetic order, and made weak magnets' moments several times too large. Its competing phases and elements may have used any of our builds. Put on one zero, their energies agreed within 0.13 meV per atom in nine of ten, but about one magnetic run in fifty ended in another state."}, "notes": ["The moments are spins alone, and a site's is that within a sphere whose radius is about 0.4 of its atom's shortest bond.", "A label such as La2 counts that element's sites, in the structure's order.", "The values with spin–orbit coupling rest on a further run, with no atom moved and the spins started along c. All the others leave it out.", "The polarisation is averaged over about 0.1 eV."], "caution": "Some of these results are doubtful; see the notes after them.", "structure": {"cell": {"a": 10.025}, "sites": [["La", "8a", 0.1069, 0.1069, 0.1069], ["La", "12b", 0.438, 0, 0.25], ["Ir", "12b", 0.8656, 0, 0.25], ["Al", "8a", 0.2992, 0.2992, 0.2992]], "relaxed_in": "r²SCAN", "starting_structure": "a guess, made by putting other elements into another crystal's structure, and relaxing or resizing it with learned potentials"}, "values": {"magnetic_order": "ferromagnetic", "kind_of_order_is_decided_in_this_method": true, "net_moment_μB_per_formula_unit": 0.79, "magnetisation_T": 0.037, "site_moments_μB": {"La2": 0.05}, "spin_polarisation_at_fermi_level_percent": 7, "with_spin_orbit": {"net_spin_moment_μB_per_formula_unit": 0.76}, "without_it_on_the_same_k_points": {"net_spin_moment_μB_per_formula_unit": 1.17}, "list_of_orders": [{"order": "parallel spins", "energy_meV_per_magnetic_atom": 0}, {"order": "no moments", "energy_meV_per_magnetic_atom": 5.8}]}, "ground_state": {"method": "r²SCAN", "program": "dft", "energy_above_hull_meV_per_atom": 0}, "notes_on_the_results": {"notes": ["By their coarse meshes of k-points, the list's energies can be several meV off.", "DFT often gives a metal weak moments that the real one lacks, so this one's may not be real.", "This is the lowest state found from eight collinear starts. The list's distances and energies, per magnetic atom, are from rougher runs with fewer k-points, on the structure relaxed from parallel spins. With the full k-points, and relaxed only where that promised a gain, the best other state lies 8.7 meV per magnetic atom higher. Most of the moment lies outside the spheres of the atoms that count as magnetic, so these energies aren't couplings between those atoms' spins. The atoms that count as magnetic here are 3/5 of the La.", "Its states at the Fermi level have no value with spin–orbit coupling, since the ground state and the further runs with it and without it don't all have the same net moment, which may or may not be the coupling's doing."]}}